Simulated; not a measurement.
{"material": "Pm-3m ScF₃(100) on I4/m Ga₂Te₅(121)", "family": "junctions of semiconductors and insulators", "design": {"substrate": "Ga2Te5", "film": "ScF3", "fit": 1}, "method": "One abrupt interface between two stoichiometric slabs in vacuum, at 0 K, with the film strained to the substrate. Indices are on the axes of each space group's standard setting. Each crystal was relaxed beforehand in r²SCAN+rVV10 in VASP. The learned potential PET-MAD ranked its faces and endings, and with D3 chose the arrangement, and but for magnetic metals and some other magnets set the film's thinning and inner displacements and each slab's far face, which DFT holds as they are. r²SCAN+rVV10 in our DFT code (PAW, 480 eV, dipole correction) relaxed up to 6 Å on each side of the interface, and the same atoms of each slab alone, for up to three pairs of endings. The values are those of the pair with the highest work of separation less the cost of its two cuts, which is the potential's less what the bare slabs gain in DFT. Band edges are those of the unstrained bulk crystals in HSE06, plus any spin–orbit shift from r²SCAN in VASP, lined up by the atoms' potentials in each slab's middle, and followed to the interface along any field there.", "check_against_measurements": {"summary": "The valence offsets were compared with published measurements on 103 pairs, whatever face was measured, and the conduction offsets on 40, many of them derived from measured gaps. They were 0.91 and 0.93 eV off (root mean square). Half of the valence offsets were within 0.38 eV, but 19 missed by over 1 eV, and the worst by 3.9 eV. Sorted afterwards, those with a face that is said to be made neutral by a partly filled plane, or with a warning of a field, did no better than predicting no change, and those with a gap of over 6 eV were about 1.2 eV off. The work and the dipole are unchecked. About a fifth of the library was added after this comparison: most of its magnets, ordered alloys and semimetals, every crystal of over 24 atoms, and those with Pr, Nd or a noble gas.", "properties": {"valence offset": {"bar": "missed, with a mean error in a change of 0.92 eV, against a bar of 0.35 and 1.76 for predicting no change", "least_change_taken_as_resolved": "0.95 eV"}, "conduction offset": {"bar": "missed, with a mean error in a change of 0.70 eV, against a bar of 0.35 and 1.42 for predicting no change", "least_change_taken_as_resolved": "0.95 eV"}}}, "warnings": ["Nothing tests how far the two crystals would react in time, or whether this interface could be grown. Other faces, endings or oxygen contents can give very different values."], "caution": "Some of these results are doubtful; see the notes after them.", "substrate": {"formula": "Ga2Te5", "space_group": "I4/m", "lattice_lengths_A": [8.016, 8.016, 6.861], "face": "(121)", "cells_in_the_ending": 1, "outer_planes_before_relaxing": "Ga, Te at 0.3 Å, Te₃ at 0.8 Å, Te at 1.3 Å", "on_the_relaxed_bare_face": "each element's outermost atom lies at a depth of 0.0 Å for Te and 0.7 Å for Ga", "hse06_gap_eV": 1.5, "r2scan_rvv10_gap_without_spin_orbit_coupling_eV": 1.18, "spin_orbit_coupling_included": true, "bare_ionisation_energy_eV": 5.74, "bare_electron_affinity_eV": 4.24}, "film": {"formula": "ScF3", "space_group": "Pm-3m", "lattice_lengths_A": [4.032, 4.032, 4.032], "face": "(100)", "cells_in_the_ending": 2, "outer_planes_before_relaxing": "F, Sc₂F₄ at 2.0 Å", "on_the_relaxed_bare_face": "each element's outermost atom lies at a depth of 0.0 Å for F and 1.8 Å for Sc", "note": "The lattice lengths are the unstrained crystal's, and the bare levels the strained film's.", "hse06_gap_eV": 8.79, "r2scan_rvv10_gap_without_spin_orbit_coupling_eV": 6.98, "spin_orbit_coupling_included": false, "bare_ionisation_energy_eV": 11.69, "bare_electron_affinity_eV": 2.89}, "fit": "8 cells of ScF₃(100) on 2 of Ga₂Te₅(121), with [01-1] along [11-3], in 138.8 Å² and 258 atoms; the film is strained by +4.0% and +2.7% in the plane and −0.5% along its normal", "values": {"valence_offset_eV": -5.69, "conduction_offset_eV": 1.6, "work_of_separation_J_per_m2": 0.34, "shortest_distance_across_A": 1.97, "interface_dipole_eV": 0.25, "alignment": "straddling (type I), with the lower conduction edge in Ga₂Te₅ and the higher valence edge in Ga₂Te₅"}, "standard_errors": {}, "definitions": {"valence_offset_eV": "The film's valence edge less the substrate's.", "conduction_offset_eV": "The film's conduction edge less the substrate's.", "work_of_separation_J_per_m2": "The energy to part the interface into two relaxed slabs, with the film still strained.", "shortest_distance_across_A": "The shortest distance between an atom of the substrate and one of the film.", "interface_dipole_eV": "How far joining raises the film's levels against the substrate's, from where a common vacuum level puts them."}, "search": ["the learned potential PET-MAD, with D3's dispersion, relaxed 32 placings, and has a work of separation of 0.40 J/m² for this one", "Ga₂Te₅ ends, before relaxing and in one cell of its face, in Ga, Te at 0.3 Å, Te₃ at 0.8 Å, Te at 1.3 Å", "ScF₃(100) is made neutral by a partly filled outer plane, and ends, before relaxing and in 2 cells of its face, in F, Sc₂F₄ at 2.0 Å"], "other_endings": [], "bonding": "shortest distance across 1.97 Å (F–Ga, the film's atom first); contacts within 1.17 times their covalent radii and 0.7 Å of both atoms' shortest: F–Ga 1.4 per nm² at 1.97–2.00 Å, Sc–Te 2.2 per nm² at 3.08–3.42 Å", "structure": {"cell_A": [[-5.329, 10.472, 0.0], [-7.922, -10.472, 0.0], [0.0, 0.0, 56.0]], "symbols": "Ga Te Te Te Te Te Ga Ga Te Te Te Te Te Ga Ga Te Te Te Te Te Ga Ga Te Te Te Te Te Ga Ga Te Te Te Te Te Ga Ga Te Te Te Te Te Ga Ga Te Te Te Te Te Ga Ga Te Te Te Te Te Ga Ga Te Te Te Te Te Ga Ga Te Te Te Te Te Ga Ga Te Te Te Te Te Ga Ga Te Te Te Te Te Ga Ga Te Te Te Te Te Ga Ga Te Te Te Te Te Ga F Sc F F Sc F F F F Sc F F Sc F F F F Sc F F Sc F F F F Sc F F Sc F F F F Sc F F Sc F F F F Sc F F Sc F F F F Sc F F Sc F F F F Sc F F Sc F F F F Sc F F Sc F F F F Sc F F Sc F F F F Sc F F Sc F F F F Sc F F Sc F F F F Sc F F Sc F F F F Sc F F Sc F F F F Sc F F Sc F F F F Sc F F Sc F F F F Sc F F Sc F F F F Sc F F Sc F F F F Sc F F Sc F F F F Sc F F Sc F F F", "substrate_atoms": 98, "positions_from_the_learned_potential_A": [[-8.05, -5.01, 7.89], [-10.44, -4.46, 7.18], [-3.81, 0.03, 7.61], [-0.94, 1.81, 7.93], [-5.25, 3.42, 7.74], [-5.69, 7.82, 8.27], [-9.64, -2.3, 8.42], [-4.53, 0.23, 10.08], [-0.58, 0.56, 10.4], [-8.65, -5.49, 10.84], [-4.85, 6.8, 11.0], [-10.28, -2.06, 11.04], [-3.79, 2.4, 11.42], [-7.68, -7.74, 11.74], [-9.46, -5.27, 13.33], [-4.15, 5.51, 13.63], [-12.2, -0.51, 14.0], [-3.07, 1.2, 14.13], [-8.5, -7.56, 14.26], [-8.62, -3.11, 14.62], [-11.23, -2.8, 14.92], [-13.01, -0.33, 16.51], [-9.0, -0.02, 16.81], [-2.5, 4.42, 17.18], [-7.92, -4.34, 17.3], [-4.13, 7.85, 17.43], [-5.55, 1.82, 17.8], [-1.54, 2.13, 18.1], [-3.31, 4.6, 19.69], [-5.92, 4.91, 19.99], [-7.35, -1.11, 20.35], [-4.85, 0.6, 20.48], [-2.35, 2.32, 20.61], [-10.4, -3.71, 20.97], [-5.09, 7.07, 21.28], [-8.17, -1.05, 22.87], [-10.76, -0.7, 23.15], [-4.38, 3.97, 23.75], [-9.71, -4.97, 23.62], [-7.16, -3.29, 23.79], [-0.74, 1.21, 24.12], [-3.38, 1.66, 24.53], [-5.12, 4.16, 26.43], [-8.97, -6.25, 26.13], [-8.87, -1.76, 27.67], [-6.67, -0.14, 26.76], [-4.09, 1.82, 27.04], [-4.69, 6.42, 27.82], [-8.06, -4.21, 27.51], [-6.76, 5.46, 7.89], [-3.81, -4.46, 7.18], [-10.44, 0.03, 7.61], [-7.57, 1.81, 7.93], [-6.55, -7.05, 7.74], [-6.99, -2.65, 8.27], [-3.02, -2.3, 8.42], [-11.16, 0.23, 10.08], [-7.21, 0.56, 10.4], [-7.35, 4.99, 10.84], [-6.14, -3.67, 11.0], [-3.65, -2.06, 11.04], [-10.42, 2.4, 11.42], [-6.39, 2.73, 11.74], [-8.16, 5.2, 13.33], [-5.44, -4.96, 13.63], [-5.57, -0.51, 14.0], [-9.7, 1.2, 14.13], [-7.2, 2.92, 14.26], [-7.33, 7.36, 14.62], [-4.61, -2.8, 14.92], [-6.39, -0.33, 16.51], [-2.37, -0.02, 16.81], [-9.12, 4.42, 17.18], [-6.63, 6.14, 17.3], [-5.42, -2.62, 17.43], [-6.85, -8.65, 17.8], [-8.16, 2.13, 18.1], [-4.61, -5.87, 19.69], [-7.22, -5.56, 19.99], [-6.05, 9.36, 20.35], [-11.47, 0.6, 20.48], [-8.98, 2.32, 20.61], [-3.77, -3.71, 20.97], [-6.39, -3.4, 21.28], [-1.61, -0.98, 22.83], [-4.19, -0.53, 23.18], [-5.53, -6.72, 23.54], [-8.39, 5.49, 23.68], [-5.93, 7.26, 23.77], [-7.34, 1.07, 24.32], [-10.01, 1.44, 24.49], [-6.35, -6.65, 26.07], [-7.78, 4.39, 26.38], [-2.82, -1.5, 26.41], [-0.28, -0.09, 26.55], [-10.85, 1.5, 26.91], [-5.58, -4.87, 27.78], [-7.25, 6.79, 27.38], [-5.13, -6.73, 48.82], [-5.14, -6.76, 47.0], [-1.84, 3.12, 46.92], [-3.12, 5.66, 46.92], [-9.12, -5.45, 46.76], [-8.49, -3.54, 46.94], [-7.2, -6.08, 46.93], [-5.14, -6.75, 44.85], [-9.12, -5.44, 44.84], [-5.14, -6.75, 42.85], [-1.86, 3.06, 42.85], [-3.19, 5.68, 42.85], [-9.12, -5.45, 42.85], [-8.46, -3.48, 42.85], [-7.13, -6.1, 42.85], [-5.14, -6.75, 40.84], [-9.12, -5.45, 40.84], [-5.14, -6.75, 38.84], [-1.86, 3.06, 38.84], [-3.19, 5.68, 38.84], [-9.12, -5.45, 38.84], [-8.46, -3.48, 38.84], [-7.13, -6.1, 38.84], [-5.14, -6.75, 36.83], [-9.12, -5.45, 36.83], [-5.14, -6.75, 34.83], [-1.86, 3.06, 34.83], [-3.19, 5.68, 34.83], [-9.12, -5.45, 34.83], [-8.46, -3.48, 34.83], [-7.13, -6.1, 34.83], [-5.19, -6.8, 32.78], [-9.11, -5.52, 32.82], [-5.2, -6.73, 30.84], [-1.9, 3.03, 30.62], [-3.18, 5.63, 30.88], [-9.15, -5.45, 30.86], [-8.43, -3.47, 30.92], [-7.18, -6.13, 30.78], [-9.12, -5.03, 28.93], [-7.79, -1.49, 48.82], [-7.81, -1.52, 47.0], [-4.5, 8.35, 46.92], [-0.46, 0.42, 46.92], [-11.79, -0.21, 46.76], [-11.15, 1.7, 46.94], [-9.86, -0.85, 46.93], [-7.81, -1.52, 44.85], [-11.78, -0.2, 44.84], [-7.81, -1.52, 42.85], [-4.52, 8.3, 42.85], [-0.52, 0.44, 42.85], [-11.79, -0.21, 42.85], [-11.13, 1.75, 42.85], [-9.8, -0.86, 42.85], [-7.81, -1.52, 40.84], [-11.79, -0.21, 40.84], [-7.81, -1.52, 38.84], [-4.52, 8.3, 38.84], [-0.52, 0.44, 38.84], [-11.79, -0.21, 38.84], [-11.13, 1.75, 38.84], [-9.8, -0.86, 38.84], [-7.81, -1.52, 36.83], [-11.79, -0.21, 36.83], [-7.81, -1.52, 34.83], [-4.52, 8.3, 34.83], [-0.52, 0.44, 34.83], [-11.79, -0.21, 34.83], [-11.13, 1.75, 34.83], [-9.8, -0.86, 34.83], [-7.71, -1.49, 32.77], [-11.83, -0.14, 32.8], [-7.82, -1.52, 30.81], [-4.5, 8.24, 30.92], [-0.64, 0.47, 30.71], [-11.81, -0.24, 30.77], [-11.17, 1.81, 30.62], [-9.77, -0.85, 30.85], [-11.97, -0.51, 28.91], [-2.5, 1.13, 48.82], [-2.51, 1.1, 47.0], [-7.13, 0.5, 46.92], [-8.42, 3.04, 46.92], [-6.5, 2.4, 46.76], [-5.86, 4.32, 46.94], [-4.57, 1.77, 46.93], [-2.52, 1.1, 44.85], [-6.49, 2.41, 44.84], [-2.51, 1.1, 42.85], [-7.15, 0.44, 42.85], [-8.48, 3.06, 42.85], [-6.49, 2.41, 42.85], [-5.83, 4.37, 42.85], [-4.5, 1.75, 42.85], [-2.51, 1.1, 40.84], [-6.49, 2.41, 40.84], [-2.51, 1.1, 38.84], [-7.15, 0.44, 38.84], [-8.48, 3.06, 38.84], [-6.49, 2.41, 38.84], [-5.83, 4.37, 38.84], [-4.5, 1.75, 38.84], [-2.51, 1.1, 36.83], [-6.49, 2.41, 36.83], [-2.51, 1.1, 34.83], [-7.15, 0.44, 34.83], [-8.48, 3.06, 34.83], [-6.49, 2.41, 34.83], [-5.83, 4.37, 34.83], [-4.5, 1.75, 34.83], [-2.54, 1.09, 32.77], [-6.54, 2.38, 32.79], [-2.56, 1.1, 30.85], [-7.17, 0.4, 30.62], [-8.61, 3.1, 30.69], [-6.55, 2.44, 30.73], [-5.86, 4.41, 30.86], [-4.48, 1.73, 30.71], [-6.51, 2.65, 28.87], [-5.16, 6.36, 48.82], [-5.18, 6.33, 47.0], [-4.47, -4.74, 46.92], [-5.75, -2.2, 46.92], [-3.83, -2.83, 46.76], [-3.2, -0.92, 46.94], [-7.24, 7.0, 46.93], [-5.18, 6.34, 44.85], [-3.83, -2.82, 44.84], [-5.18, 6.33, 42.85], [-4.48, -4.79, 42.85], [-5.82, -2.17, 42.85], [-3.83, -2.83, 42.85], [-3.17, -0.86, 42.85], [-7.17, 6.99, 42.85], [-5.18, 6.33, 40.84], [-3.83, -2.83, 40.84], [-5.18, 6.33, 38.84], [-4.48, -4.79, 38.84], [-5.82, -2.17, 38.84], [-3.83, -2.83, 38.84], [-3.17, -0.86, 38.84], [-7.17, 6.99, 38.84], [-5.18, 6.33, 36.83], [-3.83, -2.83, 36.83], [-5.18, 6.33, 34.83], [-4.48, -4.79, 34.83], [-5.82, -2.17, 34.83], [-3.83, -2.83, 34.83], [-3.17, -0.86, 34.83], [-7.17, 6.99, 34.83], [-5.08, 6.27, 32.84], [-3.86, -2.73, 32.77], [-5.15, 6.31, 30.89], [-4.5, -4.78, 30.92], [-5.79, -2.19, 30.55], [-3.76, -2.86, 30.8], [-3.17, -0.85, 30.58], [-7.07, 7.04, 31.06], [-3.07, -3.45, 28.97]], "relaxed_positions_A": [[-8.05, -5.01, 7.89], [-10.44, -4.46, 7.18], [-3.81, 0.03, 7.61], [-0.94, 1.81, 7.93], [-5.25, 3.42, 7.74], [-5.69, 7.82, 8.27], [-9.64, -2.3, 8.42], [-4.53, 0.23, 10.08], [-0.58, 0.56, 10.4], [-8.65, -5.49, 10.84], [-4.85, 6.8, 11.0], [-10.28, -2.06, 11.04], [-3.79, 2.4, 11.42], [-7.68, -7.74, 11.74], [-9.46, -5.27, 13.33], [-4.15, 5.51, 13.63], [-12.2, -0.51, 14.0], [-3.07, 1.2, 14.13], [-8.5, -7.56, 14.26], [-8.62, -3.11, 14.62], [-11.23, -2.8, 14.92], [-13.01, -0.33, 16.51], [-9.0, -0.02, 16.81], [-2.5, 4.42, 17.18], [-7.92, -4.34, 17.3], [-4.13, 7.85, 17.43], [-5.55, 1.82, 17.8], [-1.54, 2.13, 18.1], [-3.31, 4.6, 19.69], [-5.92, 4.91, 19.99], [-7.35, -1.11, 20.35], [-4.85, 0.6, 20.48], [-2.35, 2.32, 20.61], [-10.4, -3.71, 20.97], [-5.09, 7.07, 21.28], [-8.18, -1.04, 22.86], [-10.77, -0.68, 23.15], [-4.35, 3.96, 23.76], [-9.69, -4.96, 23.62], [-7.16, -3.27, 23.81], [-0.74, 1.19, 24.14], [-3.38, 1.63, 24.54], [-5.12, 4.15, 26.38], [-8.96, -6.25, 26.14], [-8.78, -1.77, 27.72], [-6.67, -0.01, 26.72], [-4.12, 1.8, 27.06], [-4.67, 6.38, 27.8], [-8.04, -4.22, 27.51], [-6.76, 5.46, 7.89], [-3.81, -4.46, 7.18], [-10.44, 0.03, 7.61], [-7.57, 1.81, 7.93], [-6.55, -7.05, 7.74], [-6.99, -2.65, 8.27], [-3.02, -2.3, 8.42], [-11.16, 0.23, 10.08], [-7.21, 0.56, 10.4], [-7.35, 4.99, 10.84], [-6.14, -3.67, 11.0], [-3.65, -2.06, 11.04], [-10.42, 2.4, 11.42], [-6.39, 2.73, 11.74], [-8.16, 5.2, 13.33], [-5.44, -4.96, 13.63], [-5.57, -0.51, 14.0], [-9.7, 1.2, 14.13], [-7.2, 2.92, 14.26], [-7.33, 7.36, 14.62], [-4.61, -2.8, 14.92], [-6.39, -0.33, 16.51], [-2.37, -0.02, 16.81], [-9.12, 4.42, 17.18], [-6.63, 6.14, 17.3], [-5.42, -2.62, 17.43], [-6.85, -8.65, 17.8], [-8.16, 2.13, 18.1], [-4.61, -5.87, 19.69], [-7.22, -5.56, 19.99], [-6.05, 9.36, 20.35], [-11.47, 0.6, 20.48], [-8.98, 2.32, 20.61], [-3.77, -3.71, 20.97], [-6.39, -3.4, 21.28], [-1.61, -0.98, 22.83], [-4.18, -0.54, 23.18], [-5.53, -6.69, 23.56], [-8.39, 5.5, 23.67], [-5.93, 7.27, 23.78], [-7.33, 1.11, 24.23], [-9.98, 1.47, 24.47], [-6.34, -6.7, 26.09], [-7.77, 4.38, 26.37], [-2.83, -1.51, 26.51], [-0.3, -0.09, 26.56], [-10.81, 1.46, 26.91], [-5.59, -4.97, 27.87], [-7.22, 6.76, 27.35], [-5.12, -6.73, 48.77], [-5.14, -6.76, 46.95], [-1.83, 3.11, 46.87], [-3.12, 5.65, 46.87], [-9.12, -5.45, 46.71], [-8.48, -3.54, 46.89], [-7.19, -6.09, 46.88], [-5.14, -6.76, 44.8], [-9.11, -5.45, 44.79], [-5.14, -6.76, 42.79], [-1.85, 3.06, 42.79], [-3.18, 5.67, 42.79], [-9.12, -5.45, 42.79], [-8.46, -3.49, 42.79], [-7.13, -6.11, 42.79], [-5.14, -6.76, 40.79], [-9.12, -5.45, 40.79], [-5.14, -6.76, 38.78], [-1.85, 3.06, 38.78], [-3.18, 5.67, 38.78], [-9.12, -5.45, 38.78], [-8.46, -3.49, 38.78], [-7.13, -6.11, 38.78], [-5.14, -6.76, 36.78], [-9.12, -5.45, 36.78], [-5.14, -6.76, 34.77], [-1.85, 3.06, 34.77], [-3.18, 5.67, 34.77], [-9.12, -5.45, 34.77], [-8.46, -3.49, 34.77], [-7.13, -6.11, 34.77], [-5.19, -6.8, 32.75], [-9.11, -5.53, 32.8], [-5.19, -6.73, 30.78], [-1.89, 3.02, 30.62], [-3.18, 5.62, 30.91], [-9.14, -5.45, 30.82], [-8.4, -3.48, 30.94], [-7.18, -6.15, 30.81], [-9.15, -5.0, 28.93], [-7.79, -1.5, 48.77], [-7.8, -1.53, 46.95], [-4.5, 8.35, 46.87], [-0.45, 0.41, 46.87], [-11.78, -0.22, 46.71], [-11.15, 1.69, 46.89], [-9.86, -0.85, 46.88], [-7.8, -1.52, 44.8], [-11.78, -0.21, 44.79], [-7.8, -1.52, 42.79], [-4.52, 8.29, 42.79], [-0.52, 0.44, 42.79], [-11.78, -0.22, 42.79], [-11.12, 1.75, 42.79], [-9.79, -0.87, 42.79], [-7.8, -1.52, 40.79], [-11.78, -0.22, 40.79], [-7.8, -1.52, 38.78], [-4.52, 8.29, 38.78], [-0.52, 0.44, 38.78], [-11.78, -0.22, 38.78], [-11.12, 1.75, 38.78], [-9.79, -0.87, 38.78], [-7.8, -1.52, 36.78], [-11.78, -0.22, 36.78], [-7.8, -1.52, 34.77], [-4.52, 8.29, 34.77], [-0.52, 0.44, 34.77], [-11.78, -0.22, 34.77], [-11.12, 1.75, 34.77], [-9.79, -0.87, 34.77], [-7.71, -1.49, 32.75], [-11.83, -0.15, 32.78], [-7.79, -1.54, 30.76], [-4.48, 8.23, 30.93], [-0.62, 0.47, 30.71], [-11.78, -0.25, 30.73], [-11.16, 1.8, 30.61], [-9.75, -0.85, 30.85], [-11.95, -0.55, 28.9], [-2.49, 1.12, 48.77], [-2.51, 1.09, 46.95], [-7.13, 0.49, 46.87], [-8.41, 3.03, 46.87], [-6.49, 2.4, 46.71], [-5.86, 4.31, 46.89], [-4.57, 1.76, 46.88], [-2.51, 1.1, 44.8], [-6.48, 2.41, 44.79], [-2.51, 1.09, 42.79], [-7.14, 0.44, 42.79], [-8.48, 3.06, 42.79], [-6.49, 2.4, 42.79], [-5.83, 4.37, 42.79], [-4.5, 1.75, 42.79], [-2.51, 1.09, 40.79], [-6.49, 2.4, 40.79], [-2.51, 1.09, 38.78], [-7.14, 0.44, 38.78], [-8.48, 3.06, 38.78], [-6.49, 2.4, 38.78], [-5.83, 4.37, 38.78], [-4.5, 1.75, 38.78], [-2.51, 1.09, 36.78], [-6.49, 2.4, 36.78], [-2.51, 1.09, 34.77], [-7.14, 0.44, 34.77], [-8.48, 3.06, 34.77], [-6.49, 2.4, 34.77], [-5.83, 4.37, 34.77], [-4.5, 1.75, 34.77], [-2.53, 1.09, 32.74], [-6.52, 2.37, 32.77], [-2.54, 1.08, 30.8], [-7.14, 0.39, 30.63], [-8.59, 3.09, 30.68], [-6.54, 2.43, 30.69], [-5.86, 4.4, 30.86], [-4.47, 1.72, 30.72], [-6.47, 2.64, 28.85], [-5.16, 6.36, 48.77], [-5.17, 6.33, 46.95], [-4.46, -4.74, 46.87], [-5.75, -2.2, 46.87], [-3.83, -2.84, 46.71], [-3.19, -0.93, 46.89], [-7.23, 7.0, 46.88], [-5.18, 6.33, 44.8], [-3.82, -2.83, 44.79], [-5.17, 6.33, 42.79], [-4.48, -4.8, 42.79], [-5.81, -2.18, 42.79], [-3.82, -2.83, 42.79], [-3.17, -0.87, 42.79], [-7.16, 6.98, 42.79], [-5.17, 6.33, 40.79], [-3.82, -2.83, 40.79], [-5.17, 6.33, 38.78], [-4.48, -4.8, 38.78], [-5.81, -2.18, 38.78], [-3.82, -2.83, 38.78], [-3.17, -0.87, 38.78], [-7.16, 6.98, 38.78], [-5.17, 6.33, 36.78], [-3.82, -2.83, 36.78], [-5.17, 6.33, 34.77], [-4.48, -4.8, 34.77], [-5.81, -2.18, 34.77], [-3.82, -2.83, 34.77], [-3.17, -0.87, 34.77], [-7.16, 6.98, 34.77], [-5.07, 6.25, 32.81], [-3.83, -2.74, 32.75], [-5.14, 6.31, 30.84], [-4.48, -4.79, 30.97], [-5.76, -2.2, 30.56], [-3.72, -2.89, 30.75], [-3.15, -0.87, 30.59], [-7.04, 7.04, 31.08], [-3.03, -3.53, 28.99]], "largest_force_eV_per_A": 0.056}, "notes_on_the_results": {"warnings": ["In the slab of ScF₃, the elements' potentials have shifted from the bulk's by amounts that differ by 0.56 eV, and their mean places its edges.", "ScF₃'s bare levels, and so the dipole, are those of its partly filled plane, and may be far from a real surface's. So may the line-up, where the crystals hardly bond."]}, "run_times": ["structure search with the learned potential PET-MAD and D3 (258 atoms): 548 s on 16 vCPUs (Intel Xeon).", "r²SCAN+rVV10 potentials and edges of a bulk crystal in our DFT code, 2 runs (4 to 7 atoms): 6 to 7 s each on 16 vCPUs (AMD EPYC, Intel Xeon).", "HSE06 band edges of a bulk crystal in our DFT code, 2 runs (4 to 7 atoms): 5 to 8 s each on 16 vCPUs (AMD EPYC).", "r²SCAN+rVV10 relaxation of a slab in our DFT code, 3 runs (98 to 258 atoms): 226 to 3,674 s each on 16 vCPUs (Intel Xeon).", "r²SCAN+rVV10 single point of a slab in our DFT code, 3 runs (98 to 258 atoms): 110 to 482 s each on 16 vCPUs (Intel Xeon)."]}